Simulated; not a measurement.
{"material": "P4/nmm BaHCl(001) on Pa-3 MgSe₂(100)", "family": "junctions of semiconductors and insulators", "design": {"substrate": "MgSe2", "film": "BaHCl", "fit": 1}, "method": "One abrupt interface between two stoichiometric slabs in vacuum, at 0 K, with the film strained to the substrate. Indices are on the axes of each space group's standard setting. Each crystal was relaxed beforehand in r²SCAN+rVV10 in VASP. The learned potential PET-MAD ranked its faces and endings, and with D3 chose the arrangement, and but for magnetic metals and some other magnets set the film's thinning and inner displacements and each slab's far face, which DFT holds as they are. r²SCAN+rVV10 in our DFT code (PAW, 480 eV, dipole correction) relaxed up to 6 Å on each side of the interface, and the same atoms of each slab alone, for up to three pairs of endings. The values are those of the pair with the highest work of separation less the cost of its two cuts, which is the potential's less what the bare slabs gain in DFT. Band edges are those of the unstrained bulk crystals in HSE06, plus any spin–orbit shift from r²SCAN in VASP, lined up by the atoms' potentials in each slab's middle, and followed to the interface along any field there.", "check_against_measurements": {"summary": "The valence offsets were compared with published measurements on 103 pairs, whatever face was measured, and the conduction offsets on 40, many of them derived from measured gaps. They were 0.91 and 0.93 eV off (root mean square). Half of the valence offsets were within 0.38 eV, but 19 missed by over 1 eV, and the worst by 3.9 eV. Sorted afterwards, those with a face that is said to be made neutral by a partly filled plane, or with a warning of a field, did no better than predicting no change, and those with a gap of over 6 eV were about 1.2 eV off. The work and the dipole are unchecked. About a fifth of the library was added after this comparison: most of its magnets, ordered alloys and semimetals, every crystal of over 24 atoms, and those with Pr, Nd or a noble gas.", "properties": {"valence offset": {"bar": "missed, with a mean error in a change of 0.92 eV, against a bar of 0.35 and 1.76 for predicting no change", "least_change_taken_as_resolved": "0.95 eV"}, "conduction offset": {"bar": "missed, with a mean error in a change of 0.70 eV, against a bar of 0.35 and 1.42 for predicting no change", "least_change_taken_as_resolved": "0.95 eV"}}}, "warnings": ["Nothing tests how far the two crystals would react in time, or whether this interface could be grown. Other faces, endings or oxygen contents can give very different values."], "substrate": {"formula": "MgSe2", "space_group": "Pa-3", "lattice_lengths_A": [6.441, 6.441, 6.441], "face": "(100)", "cells_in_the_ending": 1, "outer_planes_before_relaxing": "Se₂, Mg₂ at 0.7 Å, Se₂ at 1.4 Å", "on_the_relaxed_bare_face": "each element's outermost atom lies at a depth of 0.0 Å for Se and 0.9 Å for Mg", "hse06_gap_eV": 2.67, "r2scan_rvv10_gap_without_spin_orbit_coupling_eV": 2.09, "spin_orbit_coupling_included": true, "bare_ionisation_energy_eV": 5.95, "bare_electron_affinity_eV": 3.29}, "film": {"formula": "BaHCl", "space_group": "P4/nmm", "lattice_lengths_A": [4.369, 4.369, 7.188], "face": "(001)", "cells_in_the_ending": 1, "outer_planes_before_relaxing": "Cl, Ba at 1.0 Å, H₂ at 2.5 Å", "on_the_relaxed_bare_face": "each element's outermost atom lies at a depth of 0.0 Å for Cl, 0.9 Å for Ba and 2.3 Å for H", "note": "The lattice lengths are the unstrained crystal's, and the bare levels the strained film's.", "hse06_gap_eV": 4.43, "r2scan_rvv10_gap_without_spin_orbit_coupling_eV": 3.65, "spin_orbit_coupling_included": true, "bare_ionisation_energy_eV": 6.26, "bare_electron_affinity_eV": 1.83}, "fit": "2 cells of BaHCl(001) on 1 of MgSe₂(100), with [1-10] along [010], in 41.5 Å² and 72 atoms; the film is strained by +4.2% and +4.2% in the plane and −4.5% along its normal", "values": {"valence_offset_eV": -1.76, "conduction_offset_eV": 0.01, "work_of_separation_J_per_m2": 0.68, "shortest_distance_across_A": 2.67, "interface_dipole_eV": -1.45, "alignment": "between types I and II, as the two conduction edges are nearly level"}, "standard_errors": {}, "definitions": {"valence_offset_eV": "The film's valence edge less the substrate's.", "conduction_offset_eV": "The film's conduction edge less the substrate's.", "work_of_separation_J_per_m2": "The energy to part the interface into two relaxed slabs, with the film still strained.", "shortest_distance_across_A": "The shortest distance between an atom of the substrate and one of the film.", "interface_dipole_eV": "How far joining raises the film's levels against the substrate's, from where a common vacuum level puts them."}, "search": ["the learned potential PET-MAD, with D3's dispersion, relaxed 32 placings, and has a work of separation of 0.71 J/m² for this one", "MgSe₂ ends, before relaxing and in one cell of its face, in Se₂, Mg₂ at 0.7 Å, Se₂ at 1.4 Å", "BaHCl ends, before relaxing and in one cell of its face, in Cl, Ba at 1.0 Å, H₂ at 2.5 Å"], "other_endings": [], "bonding": "shortest distance across 2.67 Å (Cl–Mg, the film's atom first); contacts within 1.17 times their covalent radii and 0.7 Å of both atoms' shortest: Cl–Mg 4.8 per nm² at 2.67 Å, Ba–Se 4.8 per nm² at 3.24 Å", "structure": {"cell_A": [[6.441, 0.0, 0.0], [0.0, 6.441, 0.0], [0.0, 0.0, 51.2]], "symbols": "Se Se Mg Mg Se Se Se Se Mg Mg Se Se Se Se Mg Mg Se Se Se Se Mg Mg Se Se Se Se Mg Mg Se Se Se Se Mg Mg Se Se Cl Ba H H Ba Cl Cl Ba H H Ba Cl Cl Ba H H Ba Cl Cl Ba H H Ba Cl Cl Ba H H Ba Cl Cl Ba H H Ba Cl", "substrate_atoms": 36, "positions_from_the_learned_potential_A": [[3.93, 4.03, 6.6], [5.73, 0.81, 6.61], [6.32, 3.25, 7.53], [3.34, 0.03, 7.53], [2.53, 2.61, 7.92], [0.69, 5.83, 7.93], [3.93, 5.73, 9.96], [5.73, 2.51, 9.96], [0.03, 6.42, 10.55], [3.18, 3.2, 10.55], [2.53, 0.69, 11.28], [0.69, 3.91, 11.28], [3.91, 3.91, 13.13], [5.76, 0.69, 13.13], [0.0, 3.22, 13.81], [3.22, 0.0, 13.81], [2.53, 2.53, 14.5], [0.69, 5.76, 14.5], [3.91, 5.76, 16.35], [5.76, 2.53, 16.35], [0.0, 0.0, 17.03], [3.22, 3.22, 17.03], [2.53, 0.69, 17.72], [0.69, 3.91, 17.72], [3.91, 3.91, 19.55], [5.75, 0.69, 19.55], [6.44, 3.22, 20.24], [3.22, 6.44, 20.23], [2.54, 2.53, 20.92], [0.68, 5.75, 20.92], [3.95, 5.77, 22.81], [5.72, 2.55, 22.81], [0.02, 0.03, 23.44], [3.2, 3.25, 23.44], [2.51, 0.74, 24.06], [0.71, 3.96, 24.06], [6.44, 3.59, 44.6], [3.22, 3.6, 43.65], [1.61, 5.2, 42.27], [1.61, 1.98, 42.27], [0.0, 3.59, 40.9], [3.22, 3.59, 39.98], [0.0, 3.59, 37.77], [3.22, 3.59, 36.84], [1.61, 5.2, 35.44], [1.61, 1.98, 35.44], [6.44, 3.59, 34.05], [3.22, 3.59, 33.11], [0.0, 3.59, 30.91], [3.22, 3.6, 29.95], [1.61, 5.2, 28.56], [1.61, 1.99, 28.56], [6.43, 3.59, 27.17], [3.44, 3.64, 26.16], [3.22, 0.37, 44.6], [6.44, 0.38, 43.65], [4.83, 1.98, 42.27], [4.83, 5.2, 42.27], [3.22, 0.37, 40.9], [0.0, 0.37, 39.98], [3.22, 0.37, 37.77], [0.0, 0.37, 36.84], [4.83, 1.98, 35.44], [4.83, 5.2, 35.44], [3.22, 0.37, 34.05], [0.0, 0.37, 33.11], [3.22, 0.37, 30.91], [6.44, 0.38, 29.95], [4.82, 1.98, 28.61], [4.84, 5.2, 28.61], [3.23, 0.38, 27.17], [6.22, 0.42, 26.16]], "relaxed_positions_A": [[3.93, 4.03, 6.6], [5.73, 0.81, 6.61], [6.32, 3.25, 7.53], [3.34, 0.03, 7.53], [2.53, 2.61, 7.92], [0.69, 5.83, 7.93], [3.93, 5.73, 9.96], [5.73, 2.51, 9.96], [0.03, 6.42, 10.55], [3.18, 3.2, 10.55], [2.53, 0.69, 11.28], [0.69, 3.91, 11.28], [3.91, 3.91, 13.13], [5.76, 0.69, 13.13], [0.0, 3.22, 13.81], [3.22, 0.0, 13.81], [2.53, 2.53, 14.5], [0.69, 5.76, 14.5], [3.91, 5.76, 16.35], [5.76, 2.53, 16.35], [0.0, 0.0, 17.03], [3.22, 3.22, 17.03], [2.53, 0.69, 17.72], [0.69, 3.91, 17.72], [3.91, 3.91, 19.56], [5.76, 0.69, 19.56], [6.44, 3.22, 20.26], [3.22, 6.44, 20.26], [2.55, 2.54, 20.95], [0.68, 5.76, 20.95], [3.95, 5.76, 22.81], [5.72, 2.54, 22.81], [0.02, 0.04, 23.5], [3.2, 3.26, 23.5], [2.53, 0.72, 24.08], [0.69, 3.94, 24.08], [6.44, 3.61, 44.63], [3.22, 3.61, 43.68], [1.61, 5.22, 42.3], [1.61, 1.99, 42.3], [-0.0, 3.61, 40.93], [3.22, 3.6, 40.01], [0.0, 3.6, 37.8], [3.22, 3.6, 36.87], [1.61, 5.22, 35.47], [1.61, 1.99, 35.47], [6.44, 3.6, 34.08], [3.22, 3.6, 33.14], [0.0, 3.6, 30.94], [3.22, 3.61, 30.01], [1.61, 5.21, 28.59], [1.61, 1.99, 28.59], [6.43, 3.6, 27.23], [3.43, 3.66, 26.13], [3.22, 0.39, 44.63], [6.44, 0.39, 43.68], [4.83, 1.99, 42.3], [4.83, 5.21, 42.3], [3.22, 0.39, 40.93], [0.0, 0.38, 40.01], [3.22, 0.38, 37.8], [-0.0, 0.38, 36.87], [4.83, 2.0, 35.47], [4.83, 5.21, 35.47], [3.22, 0.38, 34.08], [0.0, 0.38, 33.14], [3.22, 0.38, 30.94], [6.44, 0.39, 30.01], [4.83, 2.0, 28.63], [4.84, 5.22, 28.63], [3.24, 0.38, 27.23], [6.23, 0.44, 26.13]], "largest_force_eV_per_A": 0.045}, "notes_on_the_results": {"warnings": ["In the slab of BaHCl, the elements' potentials have shifted from the bulk's by amounts that differ by 0.25 eV, and their mean places its edges."]}, "run_times": ["structure search with the learned potential PET-MAD and D3 (72 atoms): 92 s on 16 vCPUs (AMD EPYC).", "r²SCAN+rVV10 potentials and edges of a bulk crystal in our DFT code, 2 runs (6 to 12 atoms): 5 to 12 s each on 16 vCPUs (AMD EPYC, Intel Xeon).", "HSE06 band edges of a bulk crystal in our DFT code, 2 runs (6 to 12 atoms): 6 to 14 s each on 16 vCPUs (AMD EPYC).", "r²SCAN+rVV10 relaxation of a slab in our DFT code, 3 runs (36 to 72 atoms): 20 to 894 s each on 16 vCPUs (AMD EPYC, Intel Xeon).", "r²SCAN+rVV10 single point of a slab in our DFT code, 3 runs (36 to 72 atoms): 20 to 90 s each on 16 vCPUs (AMD EPYC)."]}